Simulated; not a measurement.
{"formula": "CaLa4Cu6S10", "space_group": "P-1", "property": "Bader charges", "method": {"name": "r²SCAN, with Bader's analysis of the density", "program": "our DFT code", "known_error": "In our tests on over 100 crystals, our DFT code's and VASP's mean charges of an element differed by 0.01 e in the median, and by about 0.3 e at most, in perchlorates, where our DFT code's match a calculation with all the electrons."}, "notes": ["Sites are numbered by element in the order of the structure's list, and are given only where an element's atoms differ by 0.05 e or more.", "A Bader charge is not an oxidation state: in a salt it's usually smaller, and in an alloy it also counts how the atoms share the space.", "Our own script averages the atoms' charges, and gives any maximum of the density on a bond between two like atoms of a non-metal or metalloid to those atoms.", "The remaining notes are on the crystal's structure and ground state.", "r²SCAN puts Cu's and Ag's filled d levels too high, so such a compound's gap is typically 0.6 to 1.1 eV too narrow, and can close."], "values": {"mean_charges_e": {"Ca": 1.47, "La": 1.89, "Cu": 0.46, "S": -1.18}, "charges_of_unlike_sites_e": {"S1": -1.18, "S2": -1.13, "S3": -1.16, "S4": -1.22, "S5": -1.22}, "mean_basin_volumes_Å3": {"Ca": 12.4, "La": 20.6, "Cu": 13.0, "S": 24.5}}, "structure": {"cell": {"a": 6.647, "b": 7.354, "c": 8.931, "alpha": 95.66, "beta": 105.8, "gamma": 90.33}, "sites": [["Ca", "1a", 0, 0, 0], ["La", "2i", 0.2265, 0.4273, 0.3314], ["La", "2i", 0.4354, 0.0902, 0.7446], ["Cu", "2i", 0.0607, 0.8335, 0.4505], ["Cu", "2i", 0.161, 0.3958, 0.9274], ["Cu", "2i", 0.2725, 0.6993, 0.8476], ["S", "2i", 0.0318, 0.9046, 0.7042], ["S", "2i", 0.1774, 0.407, 0.6723], ["S", "2i", 0.1942, 0.6781, 0.0864], ["S", "2i", 0.3786, 0.207, 0.0778], ["S", "2i", 0.4131, 0.7711, 0.4989]], "relaxed_in": "r²SCAN", "starting_structure": "a guess, made by putting other elements into another crystal's structure, and relaxing or resizing it with learned potentials"}, "ground_state": {"method": "r²SCAN", "program": "our DFT code", "energy_above_hull_meV_per_atom": 4, "magnetic_order": "none"}, "run_times": {"this_property": ["Our DFT code, r²SCAN single point with Bader charges (21 atoms, 96 k-points): 33 s on 16 vCPUs (AMD EPYC)."]}}